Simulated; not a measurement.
{"series": "Wet etching by HO₂⁻, as an oxidant, with 3 further water molecules: Si(OH)₃ bound to a larger piece of Si or SiGe", "what_changes": "the group that leaves", "about": "These values are gathered from the members' own records, and the series may have further members that aren't given here. A pair of members is compared in the methods that have both. The methods disagree on it if two put it in opposite orders, each by more than any stated margin, and it's otherwise too close to tell if one is within that margin. Signs are counted likewise. A percentage is null where the mean size is within the margin. Agreement between methods doesn't show that they're right.", "quantities": [{"quantity": "the free-energy barrier at 25 °C, in kJ/mol, as the largest rise from the separate reactants, their complex or an intermediate", "methods_and_checks": ["Each cluster is a free molecule, whose name gives the bond that breaks after a dash, or as atoms 1 and 2 of its SMILES, and one step's rate isn't a film's etch rate. The functionals' values are def2-TZVPD single points by PySCF 2.15.1, in SMD water unless another continuum is named, on B3LYP-D4's structures, which a learned potential proposed, and with B3LYP-D4's vibrations. Any CCSD(T) is Psi4 1.11's DLPNO, with MP2's correction to the basis limit and ωB97M-V's solvation. The separate reactants are the cluster alone, and the etchant with its waters, each at 1 mol/L but for water, which is pure. Every method's barrier is along the path whose top is the lowest found by ωB97M-V, though it may start from a minimum beside that path, and every method's highest free energy is on that same path, which needn't be the lowest by the other methods. These calculations missed their check against measurements. ωB97M-V's barriers are 13 kJ/mol (17%) off on average for molecules in water, and order 49 of 53 clearly different pairs rightly, but its differences are about as far off as the measured ones are large. Against films' etch rates it's 27 kJ/mol (30%) off for Si, Ge and their compounds, and 44 (54%) too low for metals' oxides. It orders only 24 of 35 clear pairs of films rightly, and wrongly makes nitride faster than silica in dilute HF, and Ge slower than Si in H₂O₂.", "In our oxidations by peroxides, ωB97M-V is on average 14 kJ/mol (about 12% of the barrier) above CCSD(T) at 100 highest saddles whose O–O is over 1.7 Å, by up to 49, but on average level with it at 292 shorter ones. So a barrier with a long O–O is probably too high, and its choice between two mechanisms with unlike O–O lengths is unreliable.", "The products' complex is the lowest oxidised form that was found, which may lie further steps beyond the last saddle."], "members": [{"member": "Si(OH)₃–SiH₂SiH₃", "note": "Oxidation in several steps.", "ωB97M-V": 39.2, "PBE0-D3(BJ)": 42.5, "r²SCAN-D4": 35.1, "LC-ωPBE-D3(BJ)": 64.2, "ωB97M-V in C-PCM": 35.4}, {"member": "Si(OH)₃–SiH(SiH₃)₂", "note": "Oxidation in several steps.", "ωB97M-V": 35.3, "PBE0-D3(BJ)": 43.5, "r²SCAN-D4": 36.2, "LC-ωPBE-D3(BJ)": 60.7, "ωB97M-V in C-PCM": 34.3}, {"member": "Si(OH)₃–Si(SiH₃)₃", "note": "Oxidation in several steps.", "ωB97M-V": 40.6, "PBE0-D3(BJ)": 49.6, "r²SCAN-D4": 44.8, "LC-ωPBE-D3(BJ)": 59.3, "ωB97M-V in C-PCM": 39.5}, {"member": "Si(OH)₃–Si(SiH₃)₂GeH₃", "note": "Oxidation in several steps.", "ωB97M-V": 40.0, "PBE0-D3(BJ)": 45.5, "r²SCAN-D4": 42.3, "LC-ωPBE-D3(BJ)": 68.4, "ωB97M-V in C-PCM": 36.2}, {"member": "Si(OH)₃–Si(SiH₃)(GeH₃)₂", "note": "Oxidation in several steps.", "ωB97M-V": 35.0, "PBE0-D3(BJ)": 45.6, "r²SCAN-D4": 42.8, "LC-ωPBE-D3(BJ)": 60.6, "ωB97M-V in C-PCM": 33.8}, {"member": "Si(OH)₃–Si(GeH₃)₃", "note": "Oxidation in several steps.", "ωB97M-V": 41.8, "PBE0-D3(BJ)": 47.8, "r²SCAN-D4": 44.2, "LC-ωPBE-D3(BJ)": 70.2, "ωB97M-V in C-PCM": 33.6}, {"member": "Si(OH)₃–Ge(SiH₃)₃", "note": "Oxidation in several steps. Its record lists a doubt.", "ωB97M-V": 47.0, "PBE0-D3(BJ)": 42.1, "LC-ωPBE-D3(BJ)": 60.9, "ωB97M-V in C-PCM": 52.4}, {"member": "Si(OH)₃–Ge(GeH₃)₃", "note": "Oxidation in several steps. Its record lists a doubt.", "ωB97M-V": 34.4, "PBE0-D3(BJ)": 40.2, "r²SCAN-D4": 36.5, "LC-ωPBE-D3(BJ)": 48.7, "ωB97M-V in C-PCM": 33.6}]}, {"quantity": "the path's highest free energy above the separate reactants at 25 °C, in kJ/mol", "methods_and_checks": ["Each cluster is a free molecule, whose name gives the bond that breaks after a dash, or as atoms 1 and 2 of its SMILES, and one step's rate isn't a film's etch rate. The functionals' values are def2-TZVPD single points by PySCF 2.15.1, in SMD water unless another continuum is named, on B3LYP-D4's structures, which a learned potential proposed, and with B3LYP-D4's vibrations. Any CCSD(T) is Psi4 1.11's DLPNO, with MP2's correction to the basis limit and ωB97M-V's solvation. The separate reactants are the cluster alone, and the etchant with its waters, each at 1 mol/L but for water, which is pure. Every method's barrier is along the path whose top is the lowest found by ωB97M-V, though it may start from a minimum beside that path, and every method's highest free energy is on that same path, which needn't be the lowest by the other methods. These calculations missed their check against measurements. ωB97M-V's barriers are 13 kJ/mol (17%) off on average for molecules in water, and order 49 of 53 clearly different pairs rightly, but its differences are about as far off as the measured ones are large. Against films' etch rates it's 27 kJ/mol (30%) off for Si, Ge and their compounds, and 44 (54%) too low for metals' oxides. It orders only 24 of 35 clear pairs of films rightly, and wrongly makes nitride faster than silica in dilute HF, and Ge slower than Si in H₂O₂.", "In our oxidations by peroxides, ωB97M-V is on average 14 kJ/mol (about 12% of the barrier) above CCSD(T) at 100 highest saddles whose O–O is over 1.7 Å, by up to 49, but on average level with it at 292 shorter ones. So a barrier with a long O–O is probably too high, and its choice between two mechanisms with unlike O–O lengths is unreliable.", "The products' complex is the lowest oxidised form that was found, which may lie further steps beyond the last saddle."], "members": [{"member": "Si(OH)₃–SiH₂SiH₃", "ωB97M-V": 34.5, "PBE0-D3(BJ)": 32.6, "r²SCAN-D4": 21.9, "LC-ωPBE-D3(BJ)": 62.4, "ωB97M-V in C-PCM": 25.4}, {"member": "Si(OH)₃–SiH(SiH₃)₂", "ωB97M-V": 29.6, "PBE0-D3(BJ)": 33.8, "r²SCAN-D4": 23.7, "LC-ωPBE-D3(BJ)": 58.4, "ωB97M-V in C-PCM": 23.8}, {"member": "Si(OH)₃–Si(SiH₃)₃", "ωB97M-V": 31.2, "PBE0-D3(BJ)": 35.1, "r²SCAN-D4": 27.3, "LC-ωPBE-D3(BJ)": 53.1, "ωB97M-V in C-PCM": 26.7}, {"member": "Si(OH)₃–Si(SiH₃)₂GeH₃", "ωB97M-V": 36.1, "PBE0-D3(BJ)": 36.6, "r²SCAN-D4": 30.8, "LC-ωPBE-D3(BJ)": 67.7, "ωB97M-V in C-PCM": 32.8}, {"member": "Si(OH)₃–Si(SiH₃)(GeH₃)₂", "ωB97M-V": 29.8, "PBE0-D3(BJ)": 34.9, "r²SCAN-D4": 29.9, "LC-ωPBE-D3(BJ)": 58.7, "ωB97M-V in C-PCM": 27.9}, {"member": "Si(OH)₃–Si(GeH₃)₃", "ωB97M-V": 37.0, "PBE0-D3(BJ)": 38.0, "r²SCAN-D4": 32.3, "LC-ωPBE-D3(BJ)": 68.3, "ωB97M-V in C-PCM": 31.2}, {"member": "Si(OH)₃–Ge(SiH₃)₃", "ωB97M-V": 37.0, "PBE0-D3(BJ)": 42.1, "LC-ωPBE-D3(BJ)": 49.9, "ωB97M-V in C-PCM": 29.9}, {"member": "Si(OH)₃–Ge(GeH₃)₃", "ωB97M-V": 27.6, "PBE0-D3(BJ)": 30.5, "r²SCAN-D4": 24.9, "LC-ωPBE-D3(BJ)": 46.9, "ωB97M-V in C-PCM": 22.8}]}]}